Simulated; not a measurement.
{"property": "how strain changes a point defect's energies", "host": "α-Al2O3", "formula": "Al2O3", "defect": "C on a site of O paired with Si on a site of Al", "symbol": "C_O–Si_Al", "method": "Plane-wave PAW DFT, in a supercell of 190 sites with one k-point away from Γ, Gaussian smearing of 0.01 eV and no symmetry, at 0 K and without vibrations, dispersion or spin–orbit coupling. Each charge starts from its own lowest site, structure and spin, which a search of many sites, rebonded shapes and random moves had found in r²SCAN and HSE06, without strain and with an older build. HSE06 relaxed the atoms to 0.005 eV/Å without strain, and to 0.01 at each strain of the series. DD-r²SCAN and r²SCAN each moved the atoms again, without strain. Each method has its own lattice and elastic constants, and its cutoff's middle is 510 eV in HSE06, 570 eV in DD-r²SCAN and 570 eV in r²SCAN. DD-r²SCAN is a dielectric-dependent global hybrid on r²SCAN, whose 32.2% of exact exchange is the inverse of r²SCAN's optical permittivity. G₀W₀ gives only the slope of the host's gap, on r²SCAN's orbitals and lattice and among 4×4×4 k-points. Each relaxed cell was searched for lower electronic states, with an open shell's net spin held. A strained one starts from the unstrained structure and magnetic order, so another form may come lower under strain. Dipoles come from the stress less the perfect supercell's, averaged over the defect's own symmetry. Charged formation energies have Kumagai and Oba's correction, with r²SCAN's static permittivity and its slope in the strain. Their dipoles take the band edge's own slope, in place of the program's estimated offset.", "known_error": "Against measurements, and as a share of their mean size, HSE06 missed the volumes of 12 dopants in Si, Ge, GaAs and diamond by 20% on average, the pressure shifts of 16 levels in Si, Ge, GaAs and InP by 19%, and the traceless dipoles of 6 defects in Si and diamond by 26%, with every clear sign right. Most of those levels' shifts are largely the band's own. No other host was checked, and so no oxide or nitride.", "definitions": "Strain and stress are positive in tension. The conventional cell's a lies along x and its b in the plane of x and y, and tensors are listed as xx, yy, zz, yz, xz and xy. The elastic dipole is minus the formation energy's slope in the strain, with the atoms' chemical potentials fixed. The relaxation volume is that energy's slope in the pressure, where 1 Å³ is 6.24 meV/GPa. It's the crystal's change of volume at a fixed number of sites. An atom's listed neighbours are only its nearest, and may leave out bonds that are over about a tenth longer. A charged defect's values depend on where its electrons go, and have the Fermi level tied to the valence band's top unless they name the conduction band. Where a strain splits either edge, dipoles and slopes take its mean, while the series takes the highest valence state and the lowest conduction one. Under biaxial strain the crystal is a film on the named plane with a free face, and under uniaxial stress a bar along the named direction with free sides, both by linear elasticity. Slopes are for the printed orientation under each equivalent plane or direction. The series takes at each sign the one that lowers the energy most, as if the defect could turn. Each charge is oriented and turned by itself, so the difference of two charges' printed slopes needn't be a level's. The values hold only for the printed form and its copies under the host's symmetry. Any form on an unlike site or along an unlike bond wasn't strained, though it can lie close in energy and have slopes of the other sign.", "notes": ["By the search it can also take the charge -3, +2, +3, +5 and +7, at which it wasn't strained.", "All the methods share a supercell and k-point that needn't have the host's symmetry. Where an unpaired electron has nearly equal orbitals to choose from, that can pick one or turn the dipole."], "host_crystal": {"space_group": "R-3c", "a_b_c_Å": {"HSE06": [4.753, 4.753, 12.98], "DD-r²SCAN": [4.719, 4.719, 12.89], "r²SCAN": [4.759, 4.759, 12.996]}, "volume_per_atom_Å3": {"HSE06": 8.46, "DD-r²SCAN": 8.29, "r²SCAN": 8.5}, "bulk_modulus_GPa": {"HSE06": 258, "DD-r²SCAN": 277, "r²SCAN": 255}, "elastic_constants_in_HSE06_GPa": {"C11": 500, "C12": 166, "C13": 121, "C14": 21, "C24": -21, "C33": 503, "C44": 150, "C56": 21, "C66": 167}, "band_gap_eV": {"HSE06": 8.17, "DD-r²SCAN": 10.51, "r²SCAN": 7.15}, "gap_under_pressure_meV_per_GPa": {"HSE06": 51.3, "DD-r²SCAN": 50.2, "r²SCAN": 49.6, "G₀W₀": 56.8}, "dipole_to_add_per_unit_charge_for_the_conduction_band_in_HSE06_eV": [17.6, 17.6, 5.3, 0.0, 0.0, 0.0]}, "states": [{"charge": 1, "net_spin_μB": 2, "structure_in_HSE06": {"point_group_within_0.04_Å": "1", "in_words": "One Si has 5 O at 1.77 to 1.92 Å and 1 C at 1.83 Å, and lies 0.15 Å from a site of Al, which in the perfect crystal has 6 neighbours at a mean 1.91 Å. One C has 1 Si at 1.83 Å and 3 Al at 1.99 to 2.17 Å, and lies 0.21 Å from a site of O, which in the perfect crystal has 4 neighbours at a mean 1.91 Å. The largest moments, in μB, are 1.17 on C, 0.11 on Al and 0.10 on Al.", "nearest_atoms_Å": ["Si -0.38 -0.68 -0.47", "C 0.38 0.68 0.47", "O -1.93 -0.72 0.39", "O 0.52 -1.96 0.38", "O -1.05 -1.84 -1.67", "O 1.08 -0.63 -1.70", "O -1.06 0.62 -1.71", "Al 2.15 0.81 1.39", "Al -0.28 2.19 1.84", "Al -0.36 2.19 -0.91"]}, "Bader_charges_and_volumes_in_HSE06": "Si +3.25 e and 2.7 Å³; C -1.66 e and 13.7 Å³; the perfect host's Al +2.59 e and 3.1 Å³; the perfect host's O -1.72 e and 12.0 Å³", "elastic_dipole_eV": {"HSE06": [0.5, 0.5, 10.2, 1.7, 4.0, 2.5], "DD-r²SCAN": [0.7, 0.7, 10.8, 1.9, 4.4, 2.6], "r²SCAN": [0.8, 0.6, 10.4, 1.6, 3.9, 2.5]}, "relaxation_volume_Å3": {"HSE06": 2.5, "DD-r²SCAN": 2.5, "r²SCAN": 2.6}, "relaxation_volume_with_the_Fermi_level_at_the_conduction_band_Å3": {"HSE06": 10.7, "DD-r²SCAN": 10.5, "r²SCAN": 10.6}, "slopes_of_the_formation_energy": {"meV_per_%_of_biaxial_strain": {"(0 0 1)": {"HSE06": 39, "DD-r²SCAN": 38, "r²SCAN": 35}}, "meV_per_%_of_strain_under_uniaxial_stress": {"[1 0 0]": {"HSE06": 17, "DD-r²SCAN": 17, "r²SCAN": 15}, "[0 1 0]": {"HSE06": 34, "DD-r²SCAN": 34, "r²SCAN": 33}, "[1 1 0]": {"HSE06": -9, "DD-r²SCAN": -11, "r²SCAN": -11}}}}, {"charge": 0, "net_spin_μB": 1, "structure_in_HSE06": {"point_group_within_0.04_Å": "1", "in_words": "One Si has 5 O at 1.79 to 1.98 Å and 1 C at 1.79 Å, and lies on a site of Al, which in the perfect crystal has 6 neighbours at a mean 1.91 Å. One C has 1 Si at 1.79 Å and 3 Al at 1.92 to 2.04 Å, and lies on a site of O, which in the perfect crystal has 4 neighbours at a mean 1.91 Å. The largest moments, in μB, are 0.58 on C.", "nearest_atoms_Å": ["C -0.35 0.71 0.42", "Si 0.35 -0.71 -0.42", "O -0.50 -2.06 0.39", "O 1.95 -0.79 0.40", "O 1.07 -1.91 -1.66", "O -1.06 -0.71 -1.71", "Al -2.04 0.67 1.32", "O 1.12 0.54 -1.76", "Al 0.42 2.05 -0.84", "Al 0.30 2.10 1.76"]}, "Bader_charges_and_volumes_in_HSE06": "Si +3.21 e and 2.9 Å³; C -2.30 e and 14.6 Å³", "elastic_dipole_eV": {"HSE06": [4.4, 5.1, 3.7, 1.2, -3.7, 0.3], "DD-r²SCAN": [4.7, 5.5, 4.0, 1.4, -4.1, 0.4], "r²SCAN": [4.6, 5.2, 3.8, 1.2, -3.8, 0.4]}, "relaxation_volume_Å3": {"HSE06": 2.7, "DD-r²SCAN": 2.7, "r²SCAN": 2.8}, "slopes_of_the_formation_energy": {"meV_per_%_of_biaxial_strain": {"(0 0 1)": {"HSE06": -78, "DD-r²SCAN": -83, "r²SCAN": -80}}, "meV_per_%_of_strain_under_uniaxial_stress": {"[1 0 0], [0 1 0]": {"HSE06": -21, "DD-r²SCAN": -22, "r²SCAN": -22}, "[1 1 0]": {"HSE06": -40, "DD-r²SCAN": -44, "r²SCAN": -42}}}}, {"charge": -1, "net_spin_μB": 0, "structure_in_HSE06": {"point_group_within_0.1_Å": "1", "in_words": "One Si has 1 C at 1.73 Å, 2 O at 1.80 to 1.81 Å and 3 O at 1.98 to 2.04 Å, and lies on a site of Al, which in the perfect crystal has 6 neighbours at a mean 1.91 Å. One C has 1 Si at 1.73 Å and 3 Al at 1.86 to 1.93 Å, and lies on a site of O, which in the perfect crystal has 4 neighbours at a mean 1.91 Å.", "nearest_atoms_Å": ["C -0.34 0.70 0.37", "Si 0.34 -0.70 -0.37", "O -0.51 -2.12 0.34", "O 1.99 -0.87 0.35", "Al -2.01 0.63 1.18", "Al 0.35 1.96 -0.90", "Al 0.31 1.96 1.69", "O 1.06 -1.97 -1.71", "O -1.08 -0.78 -1.81", "O 1.13 0.49 -1.83"]}, "Bader_charges_and_volumes_in_HSE06": "Si +3.14 e and 3.2 Å³; C -2.94 e and 15.6 Å³", "elastic_dipole_eV": {"HSE06": [12.4, 10.2, 1.5, 0.3, -1.6, -1.4], "DD-r²SCAN": [12.9, 10.7, 1.8, 0.4, -1.8, -1.4], "r²SCAN": [12.5, 10.3, 1.6, 0.3, -1.6, -1.3]}, "relaxation_volume_Å3": {"HSE06": 4.9, "DD-r²SCAN": 4.8, "r²SCAN": 5.0}, "relaxation_volume_with_the_Fermi_level_at_the_conduction_band_Å3": {"HSE06": -3.3, "DD-r²SCAN": -3.3, "r²SCAN": -3.0}, "slopes_of_the_formation_energy": {"meV_per_%_of_biaxial_strain": {"(0 0 1)": {"HSE06": -219, "DD-r²SCAN": -228, "r²SCAN": -220}}, "meV_per_%_of_strain_under_uniaxial_stress": {"[1 0 0]": {"HSE06": -90, "DD-r²SCAN": -94, "r²SCAN": -92}, "[0 1 0]": {"HSE06": -83, "DD-r²SCAN": -87, "r²SCAN": -83}, "[1 1 0]": {"HSE06": -57, "DD-r²SCAN": -61, "r²SCAN": -58}}}}], "levels": [{"transition": "(+1/0)", "above_the_valence_band_eV": {"HSE06": 3.09, "DD-r²SCAN": 4.25, "r²SCAN": 2.34}, "growth_of_its_distance_from_the_valence_band_meV_per_GPa": {"HSE06": 2, "DD-r²SCAN": 2, "r²SCAN": 1}, "growth_of_its_distance_from_the_conduction_band_meV_per_GPa": {"HSE06": 50, "DD-r²SCAN": 49, "r²SCAN": 48}}, {"transition": "(0/-1)", "above_the_valence_band_eV": {"HSE06": 4.77, "DD-r²SCAN": 6.09, "r²SCAN": 4.04}, "growth_of_its_distance_from_the_valence_band_meV_per_GPa": {"HSE06": 13, "DD-r²SCAN": 13, "r²SCAN": 13}, "growth_of_its_distance_from_the_conduction_band_meV_per_GPa": {"HSE06": 38, "DD-r²SCAN": 37, "r²SCAN": 36}}], "agreement_of_the_methods": "Each of the defect's volumes and slopes has 3 methods. Of the 19 that aren't close to zero, they agree on every sign, and their range is a median 4% of the largest size. They agree on the order of the charges' volumes.", "series_in_HSE06": {"hydrostatic_pressure": {"volume_change_%": [-1.5, 0.0, 1.5], "pressure_GPa": [3.99, 0.0, -3.74], "band_gap_eV": [8.369, 8.17, 7.973], "charge_+1": {"change_in_formation_energy_meV": [60, 0, -59], "the_same_at_the_conduction_band_meV": [259, 0, -256], "mean_distance_from_Si_to_its_5_nearest_O_Å": [1.826, 1.834, 1.841], "mean_distance_from_C_to_its_1_nearest_Si_Å": [1.819, 1.827, 1.835]}, "charge_0": {"change_in_formation_energy_meV": [66, 0, -66], "mean_distance_from_Si_to_its_5_nearest_O_Å": [1.861, 1.87, 1.879], "mean_distance_from_C_to_its_1_nearest_Si_Å": [1.785, 1.793, 1.802]}, "charge_-1": {"change_in_formation_energy_meV": [118, 0, -117], "mean_distance_from_Si_to_its_1_nearest_C_Å": [1.717, 1.725, 1.732], "mean_distance_from_C_to_its_1_nearest_Si_Å": [1.717, 1.725, 1.732]}, "(+1/0)_above_the_valence_band_eV": [3.097, 3.091, 3.085], "(0/-1)_above_the_valence_band_eV": [4.826, 4.774, 4.723]}, "biaxial_strain_on_(0 0 1)": {"strain_%": [-2.0, -1.0, 0.0, 1.0, 2.0], "stress_GPa": [-13.01, -6.29, 0.0, 5.88, 11.37], "volume_change_per_unit_strain": 1.52, "band_gap_eV": [8.594, 8.408, 8.17, 7.843, 7.519], "rise_of_the_valence_top_beyond_its_mean_slope_meV": [222, 88, 0, -2, -6], "charge_+1": {"change_in_formation_energy_meV": [128, 45, 0, 34, 59], "the_same_at_the_conduction_band_meV": [552, 283, 0, -293, -592], "mean_distance_from_Si_to_its_5_nearest_O_Å": [1.815, 1.824, 1.834, 1.843, 1.852], "mean_distance_from_C_to_its_1_nearest_Si_Å": [1.817, 1.822, 1.827, 1.833, 1.838]}, "charge_0": {"change_in_formation_energy_meV": [153, 77, 0, -79, -159], "mean_distance_from_Si_to_its_5_nearest_O_Å": [1.852, 1.861, 1.87, 1.879, 1.888], "mean_distance_from_C_to_its_1_nearest_Si_Å": [1.775, 1.784, 1.793, 1.803, 1.813]}, "charge_-1": {"change_in_formation_energy_meV": [220, 133, 0, -217, -430], "mean_distance_from_Si_to_its_1_nearest_C_Å": [1.707, 1.715, 1.725, 1.734, 1.744], "mean_distance_from_C_to_its_1_nearest_Si_Å": [1.707, 1.715, 1.725, 1.734, 1.744]}, "(+1/0)_above_the_valence_band_eV": [3.116, 3.124, 3.091, 2.978, 2.873], "(0/-1)_above_the_valence_band_eV": [4.842, 4.83, 4.774, 4.636, 4.504]}, "uniaxial_stress_along_[1 0 0]_unless_another_is_named": {"strain_%": [-1.0, 0.0, 1.0], "stress_GPa": [-4.3, 0.0, 4.23], "volume_change_per_unit_strain": 0.53, "band_gap_eV": [8.242, 8.17, 8.053], "rise_of_the_valence_top_beyond_its_mean_slope_meV": [40, 0, 0], "charge_+1": {"direction": ["[0 1 0]", null, "[1 1 0]"], "change_in_formation_energy_meV": [5, 0, -10], "the_same_at_the_conduction_band_meV": [77, 0, -127], "mean_distance_from_Si_to_its_5_nearest_O_Å": [1.83, 1.834, 1.836], "mean_distance_from_C_to_its_1_nearest_Si_Å": [1.828, 1.827, 1.833]}, "charge_0": {"direction": ["[1 0 0]", null, "[1 1 0]"], "change_in_formation_energy_meV": [20, 0, -40], "mean_distance_from_Si_to_its_5_nearest_O_Å": [1.866, 1.87, 1.874], "mean_distance_from_C_to_its_1_nearest_Si_Å": [1.792, 1.793, 1.795]}, "charge_-1": {"direction": ["[1 1 0]", null, "[1 0 0]"], "change_in_formation_energy_meV": [17, 0, -92], "mean_distance_from_Si_to_its_1_nearest_C_Å": [1.723, 1.725, 1.728], "mean_distance_from_C_to_its_1_nearest_Si_Å": [1.723, 1.725, 1.728]}, "(+1/0)_above_the_valence_band_eV": [3.106, 3.091, 3.061], "(0/-1)_above_the_valence_band_eV": [4.771, 4.774, 4.722]}}, "run_times": ["HSE06 relaxation and search for lower states of the perfect supercell, in the DFT code (190 atoms): 35 s on one H200.", "HSE06 relaxation and search for lower states, in the DFT code, 3 runs (190 atoms): 26 to 27 s each on one H100.", "HSE06 relaxations and searches for lower states under strain of the perfect supercell, in the DFT code (190 atoms): 43 s on one H100.", "HSE06 relaxations and searches for lower states under strain of the perfect supercell, in the DFT code, 4 runs (190 atoms): 38 to 74 s each on one H200.", "HSE06 relaxations and searches for lower states under strain, in the DFT code, 3 runs (190 atoms): 145 to 179 s each on one H100.", "DD-r²SCAN relaxation and search for lower states of the perfect supercell, in the DFT code (190 atoms): 36 s on one H200.", "DD-r²SCAN relaxation and search for lower states, in the DFT code, 3 runs (190 atoms): 33 to 43 s each on one H100.", "r²SCAN relaxation and search for lower states of the perfect supercell, in the DFT code (190 atoms): 118 s on 8 vCPUs (AMD EPYC).", "r²SCAN relaxation and search for lower states, in the DFT code, 3 runs (190 atoms): 125 to 184 s each on 8 vCPUs (AMD EPYC 9755)."]}